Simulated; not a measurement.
{"series": "The Σ5 (430)/(100)[001] asymmetric tilt boundary in diamond crystals", "what_changes": "the crystal", "about": "These values are gathered from the members' own records, and the series may have further members that aren't given here. A pair of members is compared in the methods that have both. The methods disagree on it if two put it in opposite orders, each by more than any stated margin, and it's otherwise too close to tell if one is within that margin. Signs are counted likewise. A percentage is null where the mean size is within the margin. Agreement between methods doesn't show that they're right.", "quantities": [{"quantity": "the boundary's energy, in J/m²", "methods_and_checks": ["DFT at 0 K in the DFT code, on the lowest form that a search with potentials found, but for any that was set aside. r²SCAN relaxed it, and HSE06 and PBEsol are single points, scaled to their own bulk volumes. The parted faces keep the boundary's repeat, with no larger reconstruction, and may keep part of the boundary. A larger repeat or a further search may find a weaker cut. Our energies of semiconductors' boundaries have no lab check, as we found no usable measurement in Si or Ge."], "members": [{"member": "C", "r²SCAN": 2.986, "HSE06": 3.024, "PBEsol": 2.835}, {"member": "Ge", "r²SCAN": 0.351, "HSE06": 0.354, "PBEsol": 0.278}, {"member": "Si", "r²SCAN": 0.443, "HSE06": 0.415, "PBEsol": 0.352}], "agreement": {"margin": 0.02, "all methods": {"on_each_member's_sign": {"agree": 3, "disagree": 0}, "on_each_pair's_order": {"agree": 3, "disagree": 0}}, "HSE06 against r²SCAN": {"on_each_member's_sign": {"agree": 3, "disagree": 0}, "on_each_pair's_order": {"agree": 3, "disagree": 0}, "mean_difference": 0.00433, "mean_absolute_difference_as_percent_of_the_mean_size": 1.8, "mean_absolute_difference_in_changes_between_members_as_percent_of_their_mean_size": 2.5}, "PBEsol against r²SCAN": {"on_each_member's_sign": {"agree": 3, "disagree": 0}, "on_each_pair's_order": {"agree": 3, "disagree": 0}, "mean_difference": -0.105, "mean_absolute_difference_as_percent_of_the_mean_size": 8.3, "mean_absolute_difference_in_changes_between_members_as_percent_of_their_mean_size": 3.0}}}, {"quantity": "the work of separation, in J/m²", "methods_and_checks": ["DFT at 0 K in the DFT code, on the lowest form that a search with potentials found, but for any that was set aside. r²SCAN relaxed it, and HSE06 and PBEsol are single points, scaled to their own bulk volumes. The parted faces keep the boundary's repeat, with no larger reconstruction, and may keep part of the boundary. A larger repeat or a further search may find a weaker cut. Our energies of semiconductors' boundaries have no lab check, as we found no usable measurement in Si or Ge."], "members": [{"member": "C", "r²SCAN": 8.13, "HSE06": 8.64, "PBEsol": 8.44}, {"member": "Ge", "r²SCAN": 2.02, "HSE06": 1.94, "PBEsol": 1.82}, {"member": "Si", "r²SCAN": 2.83, "HSE06": 2.83, "PBEsol": 2.63}], "agreement": {"margin": 0.04, "all methods": {"on_each_member's_sign": {"agree": 3, "disagree": 0}, "on_each_pair's_order": {"agree": 3, "disagree": 0}}, "HSE06 against r²SCAN": {"on_each_member's_sign": {"agree": 3, "disagree": 0}, "on_each_pair's_order": {"agree": 3, "disagree": 0}, "mean_difference": 0.143, "mean_absolute_difference_as_percent_of_the_mean_size": 4.5, "mean_absolute_difference_in_changes_between_members_as_percent_of_their_mean_size": 9.7}, "PBEsol against r²SCAN": {"on_each_member's_sign": {"agree": 3, "disagree": 0}, "on_each_pair's_order": {"agree": 3, "disagree": 0}, "mean_difference": -0.03, "mean_absolute_difference_as_percent_of_the_mean_size": 5.5, "mean_absolute_difference_in_changes_between_members_as_percent_of_their_mean_size": 8.3}}}, {"quantity": "the excess volume, in Å³/Å²", "methods_and_checks": ["DFT at 0 K in the DFT code, on the lowest form that a search with potentials found, but for any that was set aside. r²SCAN relaxed it, and HSE06 and PBEsol are single points, scaled to their own bulk volumes. The parted faces keep the boundary's repeat, with no larger reconstruction, and may keep part of the boundary. A larger repeat or a further search may find a weaker cut. Our energies of semiconductors' boundaries have no lab check, as we found no usable measurement in Si or Ge."], "members": [{"member": "C", "r²SCAN": 0.11}, {"member": "Ge", "r²SCAN": 0.1}, {"member": "Si", "r²SCAN": 0.1}]}]}